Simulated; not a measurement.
{"formula": "CaLuIO6", "space_group": "P-31c", "property": "band gap", "method": {"name": "HSE06, without phonons or spin–orbit coupling, but for the values that name the coupling", "program": "dft", "known_error": "In our tests on crystals other than halides to which it gave 4 to 6 eV, HSE06 missed 14 measured band gaps by 0.4 eV on average, nearly always too narrow, and 28 edges of absorption by as much, either way."}, "notes": ["The change that spin–orbit coupling makes to the gap is from HSE06 made self-consistent with it."], "values": {"band_gap_eV": 4.58, "gap_type": "indirect", "valence_top_at": "M", "conduction_bottom_at": "Γ", "least_direct_gap_eV": 4.66, "least_direct_gap_at": "Γ", "band_gap_with_spin_orbit_eV": 4.57, "least_direct_gap_with_spin_orbit_eV": 4.65}, "structure": {"cell": {"a": 5.482, "c": 9.56}, "sites": [["Ca", "2b", 0, 0, 0], ["Lu", "2c", "1/3", "2/3", 0.25], ["I", "2d", "2/3", "1/3", 0.25], ["O", "12i", 0.045, 0.3872, 0.639]], "relaxed_in": "r²SCAN", "starting_structure": "a guess, made by putting other elements into another crystal's structure, and relaxing or resizing it with learned potentials"}, "ground_state": {"method": "r²SCAN", "program": "dft", "energy_above_hull_meV_per_atom": 10, "band_gap_eV": 3.28, "band_gap_with_spin_orbit_eV": 3.21, "magnetic_order": "none"}, "run_times": {"this_property": ["HSE06 single point (18 atoms, 32 k-points): 19 s on 16 vCPUs (Intel Xeon).", "HSE06 single point with band energies (18 atoms, 18 k-points, bands at 1 k-point): 27 s on 16 vCPUs (Intel Xeon).", "HSE06+SOC single point with band energies (18 atoms, 18 k-points, bands at 1 k-point): 2.0 min on 32 vCPUs (Intel Xeon).", "Together these used 78 vCPU-minutes."]}}